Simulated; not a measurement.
{"material": "F-43m ZnS(110) on P6₃/mmc LiO(11-20)", "family": "junctions of semiconductors and insulators", "design": {"substrate": "LiO", "film": "ZnS", "fit": 1}, "method": "One abrupt interface between two stoichiometric slabs in vacuum, at 0 K, with the film strained to the substrate. Indices are on the axes of each space group's standard setting. Each crystal was relaxed beforehand in r²SCAN+rVV10 in VASP. The learned potential PET-MAD ranked its faces and endings, and with D3 chose the arrangement, and but for magnetic metals and some other magnets set the film's thinning and inner displacements and each slab's far face, which DFT holds as they are. r²SCAN+rVV10 in our DFT code (PAW, 480 eV, dipole correction) relaxed up to 6 Å on each side of the interface, and the same atoms of each slab alone, for up to three pairs of endings. The values are those of the pair with the highest work of separation less the cost of its two cuts, which is the potential's less what the bare slabs gain in DFT. Band edges are those of the unstrained bulk crystals in HSE06, plus any spin–orbit shift from r²SCAN in VASP, lined up by the atoms' potentials in each slab's middle, and followed to the interface along any field there.", "check_against_measurements": {"summary": "The valence offsets were compared with published measurements on 103 pairs, whatever face was measured, and the conduction offsets on 40, many of them derived from measured gaps. They were 0.91 and 0.93 eV off (root mean square). Half of the valence offsets were within 0.38 eV, but 19 missed by over 1 eV, and the worst by 3.9 eV. Sorted afterwards, those with a face that is said to be made neutral by a partly filled plane, or with a warning of a field, did no better than predicting no change, and those with a gap of over 6 eV were about 1.2 eV off. The work and the dipole are unchecked. About a fifth of the library was added after this comparison: most of its magnets, ordered alloys and semimetals, every crystal of over 24 atoms, and those with Pr, Nd or a noble gas.", "properties": {"valence offset": {"bar": "missed, with a mean error in a change of 0.92 eV, against a bar of 0.35 and 1.76 for predicting no change", "least_change_taken_as_resolved": "0.95 eV"}, "conduction offset": {"bar": "missed, with a mean error in a change of 0.70 eV, against a bar of 0.35 and 1.42 for predicting no change", "least_change_taken_as_resolved": "0.95 eV"}}}, "known_limit": "Our DFT code often warns that a k-mesh, which is shifted off Γ, lacks the crystal's symmetry. For 107 bulk crystals with that warning, the HSE06 gaps were within 0.1 eV of VASP's. Its effect on the slabs is untested.", "warnings": ["Nothing tests how far the two crystals would react in time, or whether this interface could be grown. Other faces, endings or oxygen contents can give very different values."], "substrate": {"formula": "LiO", "space_group": "P6_3/mmc", "lattice_lengths_A": [3.1, 3.1, 7.562], "face": "(11-20)", "cells_in_the_ending": 1, "outer_planes_before_relaxing": "Li₄O₄, Li₄O₄ at 1.6 Å", "on_the_relaxed_bare_face": "each element's outermost atom lies at a depth of 0.0 Å for Li and 0.1 Å for O", "hse06_gap_eV": 4.36, "r2scan_rvv10_gap_without_spin_orbit_coupling_eV": 2.72, "spin_orbit_coupling_included": false, "bare_ionisation_energy_eV": 6.11, "bare_electron_affinity_eV": 1.75}, "film": {"formula": "ZnS", "space_group": "F-43m", "lattice_lengths_A": [5.37, 5.37, 5.37], "face": "(110)", "cells_in_the_ending": 1, "outer_planes_before_relaxing": "ZnS, ZnS at 1.9 Å", "on_the_relaxed_bare_face": "each element's outermost atom lies at a depth of 0.0 Å for S and 0.6 Å for Zn", "note": "The lattice lengths are the unstrained crystal's, and the bare levels the strained film's.", "hse06_gap_eV": 3.4, "r2scan_rvv10_gap_without_spin_orbit_coupling_eV": 2.7, "spin_orbit_coupling_included": true, "bare_ionisation_energy_eV": 6.78, "bare_electron_affinity_eV": 3.37}, "fit": "2 cells of ZnS(110) on 1 of LiO(11-20), with [001] along [1-100], in 40.6 Å² and 128 atoms; the film is strained by +0.0% and −0.4% in the plane and +0.2% along its normal", "values": {"valence_offset_eV": 0.61, "conduction_offset_eV": -0.35, "work_of_separation_J_per_m2": 0.79, "shortest_distance_across_A": 2.1, "interface_dipole_eV": 1.27, "alignment": "straddling (type I), with the lower conduction edge in ZnS and the higher valence edge in ZnS"}, "standard_errors": {}, "definitions": {"valence_offset_eV": "The film's valence edge less the substrate's.", "conduction_offset_eV": "The film's conduction edge less the substrate's.", "work_of_separation_J_per_m2": "The energy to part the interface into two relaxed slabs, with the film still strained.", "shortest_distance_across_A": "The shortest distance between an atom of the substrate and one of the film.", "interface_dipole_eV": "How far joining raises the film's levels against the substrate's, from where a common vacuum level puts them."}, "search": ["the learned potential PET-MAD, with D3's dispersion, relaxed 32 placings, and has a work of separation of 0.89 J/m² for this one", "LiO ends, before relaxing and in one cell of its face, in Li₄O₄, Li₄O₄ at 1.6 Å", "ZnS ends, before relaxing and in one cell of its face, in ZnS, ZnS at 1.9 Å"], "other_endings": [], "bonding": "shortest distance across 2.10 Å (Zn–O, the film's atom first); contacts within 1.17 times their covalent radii and 0.7 Å of both atoms' shortest: Zn–O 4.9 per nm² at 2.10 Å, S–Li 9.8 per nm² at 2.33–2.59 Å, Zn–Li 4.9 per nm² at 2.73 Å", "structure": {"cell_A": [[5.37, 0.0, 0.0], [0.0, 7.562, 0.0], [0.0, 0.0, 48.0]], "symbols": "Li Li Li Li O O O O Li Li Li Li O O O O Li Li Li Li O O O O Li Li Li Li O O O O Li Li Li Li O O O O Li Li Li Li O O O O Li Li Li Li O O O O Li Li Li Li O O O O Li Li Li Li O O O O Li Li Li Li O O O O Li Li Li Li O O O O Zn S Zn S Zn S Zn S Zn S Zn S Zn S Zn S Zn S Zn S Zn S Zn S Zn S Zn S Zn S Zn S Zn S Zn S Zn S Zn S", "substrate_atoms": 88, "positions_from_the_learned_potential_A": [[5.37, 0.0, 6.96], [0.0, 3.78, 6.96], [3.24, 1.89, 6.75], [2.14, 5.67, 6.75], [3.8, 4.91, 6.8], [1.58, 2.65, 6.79], [1.58, 1.13, 6.8], [3.8, 6.43, 6.79], [2.68, 0.0, 8.26], [2.69, 3.78, 8.27], [0.82, 1.89, 8.34], [4.56, 5.67, 8.34], [1.01, 4.91, 8.23], [4.37, 2.65, 8.24], [4.36, 1.13, 8.24], [1.01, 6.43, 8.23], [5.37, 0.0, 9.9], [5.37, 3.78, 9.9], [3.54, 1.89, 9.84], [1.83, 5.67, 9.84], [3.62, 4.91, 9.85], [1.76, 2.66, 9.85], [1.76, 1.13, 9.86], [3.62, 6.44, 9.85], [2.69, 0.0, 11.38], [2.69, 3.78, 11.38], [0.9, 1.89, 11.38], [4.48, 5.67, 11.38], [0.9, 4.9, 11.38], [4.48, 2.66, 11.38], [4.48, 1.12, 11.38], [0.9, 6.44, 11.38], [5.37, 0.0, 12.93], [5.37, 3.78, 12.93], [3.58, 1.89, 12.93], [1.79, 5.67, 12.93], [3.58, 4.9, 12.93], [1.79, 2.66, 12.93], [1.79, 1.12, 12.93], [3.58, 6.44, 12.93], [2.69, 0.0, 14.48], [2.69, 3.78, 14.48], [0.9, 1.89, 14.48], [4.48, 5.67, 14.48], [0.9, 4.9, 14.48], [4.48, 2.66, 14.48], [4.48, 1.12, 14.48], [0.9, 6.44, 14.48], [5.37, 0.0, 16.03], [5.37, 3.78, 16.03], [3.58, 1.89, 16.03], [1.79, 5.67, 16.03], [3.58, 4.9, 16.03], [1.79, 2.66, 16.03], [1.79, 1.12, 16.03], [3.58, 6.44, 16.03], [2.69, 0.0, 17.58], [2.69, 3.78, 17.58], [0.9, 1.89, 17.58], [4.48, 5.67, 17.58], [0.9, 4.9, 17.58], [4.48, 2.66, 17.58], [4.48, 1.12, 17.58], [0.9, 6.44, 17.58], [5.35, 7.55, 19.11], [5.35, 3.8, 19.11], [3.6, 1.89, 19.12], [1.77, 5.67, 19.15], [3.57, 4.91, 19.16], [1.83, 2.66, 19.07], [1.83, 1.12, 19.07], [3.57, 6.44, 19.16], [2.66, 7.56, 20.66], [2.67, 3.79, 20.66], [0.97, 1.89, 20.56], [4.41, 5.68, 20.79], [0.83, 4.91, 20.7], [4.55, 2.65, 20.66], [4.55, 1.13, 20.66], [0.83, 6.44, 20.7], [0.23, 0.25, 22.13], [0.24, 3.53, 22.13], [3.53, 1.89, 22.09], [1.63, 5.67, 22.29], [3.34, 4.92, 22.29], [1.88, 2.65, 22.06], [1.88, 1.14, 22.06], [3.34, 6.44, 22.28], [1.48, 1.9, 40.68], [2.54, 3.79, 41.25], [3.78, 0.0, 39.31], [5.13, 1.9, 39.2], [1.11, 1.89, 37.3], [2.47, 0.0, 37.34], [3.79, 3.77, 35.42], [5.14, 1.88, 35.42], [1.1, 1.88, 33.52], [2.45, 3.77, 33.52], [3.79, 7.56, 31.62], [5.14, 1.88, 31.62], [1.1, 1.88, 29.72], [2.45, 7.56, 29.72], [3.79, 0.05, 27.81], [5.18, 1.89, 27.78], [1.03, 1.89, 25.75], [2.43, 0.02, 25.92], [3.8, 7.32, 24.11], [4.87, 1.9, 23.99], [1.48, 5.68, 40.68], [2.54, 0.01, 41.25], [3.78, 3.79, 39.31], [5.13, 5.68, 39.2], [1.11, 5.67, 37.3], [2.47, 3.78, 37.34], [3.79, 7.56, 35.42], [5.14, 5.66, 35.42], [1.1, 5.66, 33.52], [2.45, 7.56, 33.52], [3.79, 3.77, 31.62], [5.14, 5.66, 31.62], [1.1, 5.66, 29.72], [2.45, 3.77, 29.72], [3.79, 3.73, 27.81], [5.08, 5.67, 27.88], [1.15, 5.67, 26.1], [2.43, 3.77, 25.92], [3.81, 4.03, 24.12], [0.08, 5.68, 24.12]], "relaxed_positions_A": [[5.37, 0.0, 6.96], [0.0, 3.78, 6.96], [3.24, 1.89, 6.75], [2.14, 5.67, 6.75], [3.8, 4.91, 6.8], [1.58, 2.65, 6.79], [1.58, 1.13, 6.8], [3.8, 6.43, 6.79], [2.68, 0.0, 8.26], [2.69, 3.78, 8.27], [0.82, 1.89, 8.34], [4.56, 5.67, 8.34], [1.01, 4.91, 8.23], [4.37, 2.65, 8.24], [4.36, 1.13, 8.24], [1.01, 6.43, 8.23], [5.37, 0.0, 9.9], [5.37, 3.78, 9.9], [3.54, 1.89, 9.84], [1.83, 5.67, 9.84], [3.62, 4.91, 9.85], [1.76, 2.66, 9.85], [1.76, 1.13, 9.86], [3.62, 6.44, 9.85], [2.69, 0.0, 11.38], [2.69, 3.78, 11.38], [0.9, 1.89, 11.38], [4.48, 5.67, 11.38], [0.9, 4.9, 11.38], [4.48, 2.66, 11.38], [4.48, 1.12, 11.38], [0.9, 6.44, 11.38], [5.37, 0.0, 12.93], [5.37, 3.78, 12.93], [3.58, 1.89, 12.93], [1.79, 5.67, 12.93], [3.58, 4.9, 12.93], [1.79, 2.66, 12.93], [1.79, 1.12, 12.93], [3.58, 6.44, 12.93], [2.69, 0.0, 14.48], [2.69, 3.78, 14.48], [0.9, 1.89, 14.48], [4.48, 5.67, 14.48], [0.9, 4.9, 14.48], [4.48, 2.66, 14.48], [4.48, 1.12, 14.48], [0.9, 6.44, 14.48], [5.37, 0.0, 16.03], [5.37, 3.78, 16.03], [3.58, 1.89, 16.03], [1.79, 5.67, 16.03], [3.58, 4.9, 16.03], [1.79, 2.66, 16.03], [1.79, 1.12, 16.03], [3.58, 6.44, 16.03], [2.69, 0.0, 17.58], [2.69, 3.78, 17.58], [0.9, 1.89, 17.58], [4.48, 5.67, 17.58], [0.9, 4.9, 17.58], [4.48, 2.66, 17.58], [4.48, 1.12, 17.58], [0.9, 6.44, 17.58], [5.36, 7.54, 19.13], [5.36, 3.8, 19.13], [3.61, 1.89, 19.13], [1.77, 5.67, 19.15], [3.57, 4.91, 19.17], [1.83, 2.66, 19.07], [1.83, 1.13, 19.07], [3.57, 6.43, 19.17], [2.67, 7.56, 20.68], [2.67, 3.79, 20.68], [0.97, 1.89, 20.57], [4.41, 5.67, 20.81], [0.83, 4.91, 20.71], [4.55, 2.66, 20.66], [4.55, 1.13, 20.66], [0.83, 6.44, 20.71], [0.24, 0.25, 22.16], [0.24, 3.53, 22.16], [3.54, 1.89, 22.1], [1.63, 5.67, 22.29], [3.33, 4.91, 22.3], [1.89, 2.64, 22.06], [1.89, 1.14, 22.06], [3.33, 6.44, 22.3], [1.48, 1.9, 40.72], [2.54, 3.79, 41.29], [3.78, 0.01, 39.34], [5.13, 1.9, 39.24], [1.11, 1.9, 37.33], [2.46, 0.01, 37.38], [3.78, 3.78, 35.46], [5.13, 1.89, 35.46], [1.1, 1.89, 33.56], [2.45, 3.78, 33.56], [3.78, 7.56, 31.65], [5.13, 1.89, 31.65], [1.1, 1.89, 29.75], [2.45, 7.56, 29.75], [3.79, 0.05, 27.85], [5.18, 1.89, 27.81], [1.03, 1.89, 25.78], [2.43, 0.02, 25.96], [3.8, 7.31, 24.14], [4.86, 1.89, 24.02], [1.48, 5.69, 40.72], [2.54, 0.01, 41.29], [3.78, 3.79, 39.34], [5.13, 5.68, 39.24], [1.11, 5.68, 37.33], [2.46, 3.79, 37.38], [3.78, 7.56, 35.46], [5.13, 5.67, 35.46], [1.1, 5.67, 33.56], [2.45, 7.56, 33.56], [3.78, 3.78, 31.65], [5.13, 5.67, 31.65], [1.1, 5.67, 29.75], [2.45, 3.78, 29.75], [3.79, 3.73, 27.85], [5.08, 5.67, 27.9], [1.14, 5.67, 26.13], [2.43, 3.77, 25.96], [3.8, 4.03, 24.15], [0.09, 5.67, 24.14]], "largest_force_eV_per_A": 0.032}, "run_times": ["structure search with the learned potential PET-MAD and D3 (128 atoms): 272 s on 16 vCPUs (Intel Xeon).", "r²SCAN+rVV10 potentials and edges of a bulk crystal in our DFT code, 2 runs (2 to 8 atoms): 4 s each on 16 vCPUs (AMD EPYC).", "HSE06 band edges of a bulk crystal in our DFT code, 2 runs (2 to 8 atoms): 3 to 9 s each on 16 vCPUs (AMD EPYC, Intel Xeon).", "r²SCAN+rVV10 relaxation of a slab in our DFT code, 3 runs (40 to 128 atoms): 18 to 113 s each on 16 vCPUs (AMD EPYC).", "r²SCAN+rVV10 single point of a slab in our DFT code, 3 runs (40 to 128 atoms): 21 to 69 s each on 16 vCPUs (AMD EPYC)."]}